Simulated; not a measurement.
{"capacitor": "A film of tetragonal (P4₂/nmc) HfO₂ (100), 8 cation planes thick, at the polar bulk's lattice, between Mo(110) electrodes", "model": "It's a periodic stack at 0 K, which starts as one domain with abrupt, coherent interfaces, though the search may move their outermost anions. One slab of the electrode joins the film's top to the next image's bottom, which shorts the capacitor. The cell's area is 78.5 Å², each plane has 6 of the film's cations, and the electrodes are strained onto it. Below, the bulk is a crystal that is held at the film's lattice in the plane, and relaxed across it. Unless a change is named, the film starts stoichiometric, with each face ending in half of a plane of O, one for each outermost cation. The face's indices are those of the fluorite's cube, and the fourfold axis lies in the plane, along the polar bulk's long axis. Polarisation is counted from the cubic fluorite's, with every O kept between its two planes of cations.", "method": "Plane-wave PAW DFT in VASP 6.6.1 at 520 eV, with 2 irreducible k-points, Gaussian smearing of 0.15 eV and no spin. For each face the learned potential PET-MAD proposed structures, from a basin-hopping search of the registry and the outermost atoms' places, at one orientation of the electrode. Where it found several low ones, they were ranked by three DFT steps each, in a film of 6 cation planes whose middle was held as in the bulk. The whole stack's atoms and its third cell vector were then relaxed in r²SCAN+rVV10, with PET-MAD proposing the steps. Every other method is a single point on that structure. A barrier is the distance from the Fermi level to the film's band edge, extrapolated to its outermost cations along the straight line of the electrostatic potential at its middle's atoms, whose slope is the field. In a polar (001) fluorite that line is fitted with a tail from each face, which falls to 31% a plane, so its field is the one that the middle would have without the faces' distortions. r²SCAN+rVV10's edges are those of a crystal that repeats the film's middle, on a Γ-centred mesh and without spin–orbit coupling. Each other method's edges are those, moved by its difference from r²SCAN+rVV10 in the bulk. r²SCAN+rVV10, PBEsol, LDA and RPBE, whose gaps are too small, are each self-consistent in the whole stack, as is TASK, whose gap is wider. The values with HSE06's edges keep r²SCAN+rVV10's potential and Fermi level in the stack. The polarisation is the Berry phase of the crystal that repeats the middle, and the displacement field adds the electrons' response to the film's field, by PBEsol's optical permittivity. A layer's offset is null where it lacks a fifth or more of the bulk's anions. A contact is a pair within 1.2 times the sum of its covalent radii, and isn't a bond where anions lie between two metals.", "known_errors": "These ideal interfaces miss our marks against measured ones, which are rough, oxidised and full of defects. Our 52 barriers with HSE06's edges are a mean of 0.6 eV (28%) off, counting three that we couldn't calculate as wholly wrong, and their changes between electrodes 0.47 eV (94%), with 71% of signs right. In GaN the Fermi level always came out too near the valence band, by up to 1.2 eV. In our own tests, HSE06 in the whole stack differed from its edges alone by a mean of 0.15 eV, and by up to 0.7 (25%). An electrode twice as thick moved two stacks' barriers by up to 0.07 eV (3%), and Quantum ESPRESSO matched VASP's PBEsol barriers to a mean of 0.01 eV (under 1%). These energies have no measured values to be checked against. Faces of nearly the same energy can have very different barriers, and the search can miss a lower one. Between HfO₂, Hf₀.₅Zr₀.₅O₂ and ZrO₂ on one electrode, beyond the usual shift between those films, 30% of the barriers differed by over 0.25 eV (14% of their mean), and the worst by 2.5 eV, which can reverse the change on switching. So such a difference may come from the face that was found, and not from the film or electrode.", "numerical_checks": "The relaxation took 15 DFT points, and left a largest force of 0.017 eV/Å. A single point with spin, repeated with a tighter tolerance as it hadn't settled, ended with no moment over 0.05 µB. A finer k-mesh moves PBEsol's barriers by up to 0.016 eV (0.4% of its gap), and the voltage across the film from 0.018 to 0.006 V.", "the_film's_bulk": {"lattice": "held at the film's in the plane", "atoms_in_its_cell": 12, "that_cell's_r²SCAN+rVV10_edges_A": [5.221, 5.012, 5.038], "angles_deg": [90.0, 90.0, 90.0], "gaps_eV": {"r²SCAN+rVV10": 5.2, "PBEsol": 4.57, "LDA": 4.48, "RPBE": 4.8, "TASK": 6.04, "HSE06": 6.28}, "the_polar_phase's_r²SCAN+rVV10_polarisation_across_the_film_uC_per_cm2": 54.8, "its_PBEsol_optical_permittivity": 5.0}, "the_electrodes": {"crystal": "bcc Mo", "face": "Mo(110)", "r²SCAN+rVV10_bulk_a_b_c_A": [3.14, 3.14, 3.14], "principal_strains_to_fit_the_film_percent": [2.1, 0.3], "atomic_planes": 5, "atoms_in_its_first_plane": {"Mo": 11}}, "against_the_polar_film": {"about": "Both capacitors have the same atoms and the polar bulk's lattice in the plane, and each has its own lowest interfaces.", "this_film": "It stays tetragonal.", "the_polar_film": "It stays polar, with 105% of the bulk's polarisation across its middle.", "energy_over_the_polar_capacitor_meV_per_formula_unit": {"r²SCAN+rVV10": 76.0, "PBEsol": 68.0, "LDA": 58.0, "RPBE": 86.0, "the_methods_agree_in_sign": "yes", "PBEsol_on_a_finer_k-mesh": 67.0}, "the_same_for_the_bulk_crystals_in_that_plane_meV_per_formula_unit": {"r²SCAN+rVV10": 90.0, "PBEsol": 83.0, "LDA": 81.0, "RPBE": 84.0}, "what_the_two_interfaces_and_the_field_add_to_that_difference_J_per_m2": {"r²SCAN+rVV10": -0.14, "PBEsol": -0.15, "LDA": -0.22, "RPBE": 0.01}}, "the_film": {"outcome": "It stays tetragonal.", "between_the_outermost_cation_planes_A": 17.52, "barriers_at_the_bottom_and_top_eV": {"HSE06's edges on r²SCAN+rVV10's line-up": {"for_electrons": [1.83, 1.85], "for_holes": [4.31, 4.29]}, "r²SCAN+rVV10": {"for_electrons": [1.46, 1.47], "for_holes": [3.61, 3.59]}, "PBEsol": {"for_electrons": [1.17, 1.19], "for_holes": [3.26, 3.24]}, "LDA": {"for_electrons": [1.1, 1.12], "for_holes": [3.25, 3.23]}, "RPBE": {"for_electrons": [1.35, 1.37], "for_holes": [3.31, 3.3]}, "TASK": {"for_electrons": [1.85, 1.86], "for_holes": [4.05, 4.04]}, "PBEsol_on_a_finer_k-mesh": {"for_electrons": [1.19, 1.2], "for_holes": [3.24, 3.24]}}, "upward_field_in_the_film_MV_per_cm": {"r²SCAN+rVV10": 0.1, "PBEsol": 0.1, "LDA": 0.1, "RPBE": 0.1, "TASK": 0.1}, "r²SCAN+rVV10_in_the_middle": {"upward_polarisation_of_its_structure_at_no_field_uC_per_cm2": 0.8, "upward_displacement_field_uC_per_cm2": 0.9, "strain_across_the_film_percent": 0.1}, "r²SCAN+rVV10_cation_planes_from_the_bottom": {"height_A": [0.0, 2.41, 4.99, 7.5, 10.02, 12.53, 15.13, 17.52], "cations'_offset_above_their_layer's_anions_A": [null, -0.03, 0.02, 0.01, 0.0, -0.01, 0.06, null], "that_offset_in_the_bulk_A": [0.0, 0.0, 0.0, 0.0, 0.0, 0.0, 0.0, 0.0], "states_at_the_Fermi_level_per_eV_and_cation": [0.15, 0.01, 0.00065, 5.2e-05, 6e-05, 0.00076, 0.012, 0.18], "nearest_phase_of_each_pair_of_neighbouring_layers": ["tetragonal", "tetragonal", "tetragonal", "tetragonal", "tetragonal", "tetragonal", "tetragonal, but distorted"], "cations'_mean_Bader_charge_e": [2.37, 2.65, 2.66, 2.66, 2.66, 2.66, 2.65, 2.35]}, "r²SCAN+rVV10_interfaces": {"bottom": {"outermost_cations_to_the_electrode's_first_plane_A": 2.68, "that_plane's_buckling_A": 0.29, "outermost_non-metals'_heights_beyond_those_cations_A": {"O": [0.97, 0.98, 1.0, 1.04, 1.05, 1.17]}, "contacts_from_the_film_to_the_electrode": [{"pair": "O–Mo", "per_nm2": 16.6, "shortest_and_mean_A": [2.11, 2.18]}, {"pair": "Hf–Mo", "per_nm2": 29.3, "shortest_and_mean_A": [2.89, 3.35]}], "the_film_is_reconstructed_here": "Its atoms under the outermost cations lie up to 0.6 Å from the bulk's sites.", "Bader_charge_of_the_electrode's_nearer_half_e_per_nm2": 1.85, "outermost_non-metals'_mean_Bader_charges_e": {"O": -1.26}, "search": "PET-MAD relaxed 192 structures, and DFT tried 4. In J/m² over the chosen one they had 0.00, 0.07, 0.08, 0.08 in r²SCAN+rVV10, roughly, and 0.00, 0.03, 0.05, 0.06 on PET-MAD."}, "top": {"outermost_cations_to_the_electrode's_first_plane_A": 2.66, "that_plane's_buckling_A": 0.29, "outermost_non-metals'_heights_beyond_those_cations_A": {"O": [0.93, 0.98, 1.02, 1.05, 1.23, 1.24]}, "contacts_from_the_film_to_the_electrode": [{"pair": "O–Mo", "per_nm2": 17.8, "shortest_and_mean_A": [2.11, 2.2]}, {"pair": "Hf–Mo", "per_nm2": 29.3, "shortest_and_mean_A": [2.71, 3.36]}], "the_film_is_reconstructed_here": "Its atoms under the outermost cations lie up to 0.6 Å from the bulk's sites.", "Bader_charge_of_the_electrode's_nearer_half_e_per_nm2": 2.01, "outermost_non-metals'_mean_Bader_charges_e": {"O": -1.27}, "search": "PET-MAD relaxed 192 structures, and DFT tried 4. In J/m² over the chosen one they had 0.00, 0.04, 0.06, 0.05 in r²SCAN+rVV10, roughly, and 0.00, 0.00, 0.01, 0.04 on PET-MAD."}}, "r²SCAN+rVV10_structure": {"formula": "O96Hf48Mo55", "cell_A": [[5.221, 0.0, 0.0], [0.0, 15.035, 0.0], [-1.208, 4.294, 31.575]], "only_these_atoms_are_printed": "those from 0.7 Å inside the outermost cations' planes to 3.7 Å outside", "atoms_x_y_z_A": "Mo 0.76 14.64 -2.86; Mo 3.45 13.21 -2.86; Mo 3.92 10.65 -2.70; Mo 4.65 5.29 -2.70; Mo 1.79 6.52 -2.67; Mo 2.35 3.89 -2.66; Mo 3.15 0.83 -2.62; Mo 0.25 2.22 -2.62; Mo 0.96 11.89 -2.61; Mo 4.33 7.85 -2.60; Mo 1.56 9.17 -2.57; O 3.40 9.25 -1.17; O 0.78 13.40 -1.05; O 3.76 4.22 -1.04; O 3.31 14.29 -1.00; O 4.29 1.62 -0.98; O 1.17 3.25 -0.97; Hf 2.76 7.55 -0.07; Hf 5.11 14.96 -0.03; Hf 5.15 9.98 -0.03; Hf 2.50 12.66 -0.01; Hf 0.24 4.83 0.03; Hf 2.83 2.58 0.11; Hf 0.03 12.46 17.47; Hf 0.22 7.66 17.50; Hf 2.85 14.95 17.51; Hf 2.85 4.87 17.51; Hf 2.79 9.88 17.53; Hf 0.23 2.61 17.58; O 3.58 3.17 18.45; O 3.66 8.20 18.50; O 1.11 9.20 18.54; O 1.06 4.26 18.57; O 4.33 10.84 18.75; O 3.82 13.48 18.76; Mo 0.94 10.79 20.04; Mo 2.37 2.39 20.09; Mo 3.08 12.02 20.10; Mo 3.98 6.70 20.11; Mo 4.61 4.02 20.15; Mo 0.36 13.61 20.16; Mo 0.09 1.18 20.21; Mo 2.85 14.82 20.21; Mo 1.69 5.43 20.22; Mo 3.69 9.40 20.31; Mo 1.21 7.96 20.33"}}, "run_times": ["r²SCAN+rVV10 relaxation of the film's bulk crystal in VASP, 2 runs (12 atoms): 265 to 678 s each on 32 vCPUs (AMD EPYC).", "r²SCAN+rVV10, PBEsol, LDA, RPBE, TASK band edges of the film's bulk crystal in VASP, 2 runs (12 atoms): 100 to 105 s each on 32 vCPUs (AMD EPYC).", "HSE06 band edges of the film's bulk crystal in VASP, 2 runs (12 atoms): 1,671 to 2,167 s each on 32 vCPUs (AMD EPYC).", "r²SCAN+rVV10 Berry phases and PBEsol optical permittivity of the film's bulk crystal in VASP (12 atoms): 1,045 s on 32 vCPUs (AMD EPYC).", "r²SCAN+rVV10 relaxation of an electrode's bulk crystal in VASP (2 atoms): 164 s on 16 vCPUs (AMD EPYC).", "search for an interface's structure with the learned potential PET-MAD, 4 runs (127 atoms): 603 to 1,083 s each on 32 vCPUs (AMD EPYC, Intel Xeon).", "first relaxation of a capacitor with the learned potential PET-MAD, 16 runs (163 to 199 atoms): 11 to 64 s each on 8 vCPUs (AMD EPYC, Intel Xeon).", "r²SCAN+rVV10 relaxation of a capacitor in VASP, with steps from PET-MAD, 17 runs (163 to 199 atoms): 1,225 to 7,748 s each on 32 vCPUs (AMD EPYC, Intel Xeon).", "r²SCAN+rVV10 single point of a capacitor in VASP, with Bader charges by critic2, 2 runs (199 atoms): 1,460 to 1,993 s each on 32 vCPUs (AMD EPYC).", "PBEsol, LDA, RPBE single points of a capacitor in VASP, 2 runs (199 atoms): 1,330 to 1,865 s each on 32 vCPUs (AMD EPYC).", "PBEsol single point of a capacitor in VASP, 2 runs (199 atoms): 1,427 to 1,617 s each on 32 vCPUs (AMD EPYC, Intel Xeon).", "r²SCAN+rVV10 single point of a capacitor with spin in VASP, 2 runs (199 atoms): 2,649 to 5,174 s each on 32 vCPUs (AMD EPYC, Intel Xeon).", "tighter r²SCAN+rVV10 single point of a capacitor with spin in VASP (199 atoms): 6,380 s on 32 vCPUs (AMD EPYC).", "TASK single point of a capacitor in VASP, 2 runs (199 atoms): 1,909 to 2,131 s each on 32 vCPUs (AMD EPYC).", "r²SCAN+rVV10 band edges and Berry phase of a crystal that repeats the film's middle in VASP, 2 runs (12 atoms): 92 s each on 32 vCPUs (AMD EPYC)."]}